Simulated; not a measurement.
{"title": "Mg dissolved in ordered TiTaN₂", "series": ["Guests in ordered TiTaN₂, between the sites", "Guests in ordered TiTaN₂, on the Ta site", "Guests in ordered TiTaN₂, on the Ti site", "Mg in conducting nitrides, between the sites", "Mg in conducting nitrides, on a metal's site"], "method": "Plane-wave PAW DFT in our DFT code, in a neutral periodic cell of the ideal crystal, of fixed size, at 0 K, with no zero-point energy or spin–orbit coupling. The learned potential PET-OMat-S 1.0 proposed starting structures, and gives none of the values. r²SCAN relaxed them with quicker settings: a 2×2×2 k-mesh, a smearing of 0.2 eV, coarser grids, larger cores for a host's late metals, and plane waves that fade out around 390 eV. r²SCAN's energies are single points at those structures, on a 6×6×6 mesh (interpolated from a coarser one) with that cutoff at 510 eV and a search for lower electronic and magnetic states, and are extrapolated from a smearing of 0.1 eV to none. PBEsol, RPBE and optB86b-vdW gave single points on the coarse mesh, with spin only where r²SCAN has moments and with those structures stretched to each one's own lattice, and take r²SCAN's correction for the mesh. Tantalum has 13 valence electrons.", "definitions": "A solution energy is that of putting one guest atom in the crystal, and is positive where that costs energy. The guest comes from hexagonal close-packed Mg. A removed host atom joins its own pure element (hexagonal close-packed Ti; body-centred cubic Ta; N₂ gas), so energies for different sites aren't for one equilibrium. A relaxation volume is by how much the defect would swell the crystal at a fixed shape (which the bulk modulus also assumes), from the cell's pressure. The strain energy is roughly what that swelling would take off the solution energy, and hasn't been taken off.", "known_errors": "These solution energies haven't been checked against measurements. In tests, a final mesh 1.6 times as dense moved 9 solution energies by 0.03 eV on average (0.9% of their size, and 0.06 eV at most). Cells of twice the size moved 15 solution energies by 0.05 eV on average (1.4% of their size, and 0.19 eV at most). VASP in our DFT code's place moved 9 solution energies by 0.01 eV on average (0.3% of their size, and 0.03 eV at most).", "doubts": ["Some of these results are doubtful; see the notes after them."], "host": {"name": "ordered TiTaN₂", "structure": "rock salt with its two metals in the γ-LiFeO₂ order, as a model of the random alloy", "space_group": "I4_1/amd (141)", "r²SCAN lattice constants, Å": [4.319, 4.319, 8.647], "r²SCAN bulk modulus, GPa": 322, "supercell": "128 sites, at least 12.22 Å from their images", "formation energy, eV per atom": {"r²SCAN": -1.5, "PBEsol": -1.53, "RPBE": -1.12, "optB86b-vdW": -1.53}, "r²SCAN mean Bader charges, e": {"Ti": 1.74, "Ta": 2.06, "N": -1.9}}, "sites": {"on the Ti site": {"solution energy, eV": {"against pure Ti": {"r²SCAN": 0.62, "PBEsol": 1.11, "RPBE": 0.75, "optB86b-vdW": 0.91}}, "agreement": "r²SCAN, PBEsol, RPBE and optB86b-vdW put it from 0.62 to 1.11 eV, a spread of 79% of r²SCAN's value.", "in r²SCAN": {"guest's nearest atoms' distances, Å": {"N": [2.13, 2.13, 2.15, 2.16, 2.16, 2.16]}, "guest's Bader charge, e": 1.73, "guest's Bader volume, Å³": 4.3, "guest's moment, μB": 0.0, "relaxation volume, Å³": 0.7, "those distances in the perfect crystal, Å": {"N": [2.14, 2.14, 2.16, 2.16, 2.16, 2.16]}, "guest's distance from the site, Å": 0.01, "largest move of a host atom, Å": 0.08, "strain energy of the fixed cell, eV": 0.0, "atoms around the guest (x y z from it, Å)": "N 0.00 -2.13 0.02; N 0.00 2.13 0.02; N 0.00 0.00 -2.15; N 0.00 0.00 2.16; N 2.16 0.00 0.01; N -2.16 0.00 0.01; Ti -2.19 0.00 -2.15; Ti 2.19 0.00 -2.15; Ti 0.00 2.18 2.18; Ta 2.16 2.21 0.01; Ta 2.16 -2.21 0.02; Ta -2.16 -2.21 0.01; Ta -2.16 2.21 0.01; Ti 0.00 -2.19 2.18; Ta -2.18 0.00 2.20; Ta 2.18 0.00 2.20; Ta 0.00 -2.21 -2.18; Ta 0.00 2.21 -2.18"}}, "on the Ta site": {"solution energy, eV": {"against pure Ta": {"r²SCAN": -0.98, "PBEsol": -0.3, "RPBE": -0.67, "optB86b-vdW": -0.56}}, "agreement": "r²SCAN, PBEsol, RPBE and optB86b-vdW put it from -0.98 to -0.30 eV, a spread of 69% of r²SCAN's value.", "in r²SCAN": {"guest's nearest atoms' distances, Å": {"N": [2.12, 2.12, 2.14, 2.14, 2.16, 2.17]}, "guest's Bader charge, e": 1.73, "guest's Bader volume, Å³": 4.3, "guest's moment, μB": 0.0, "relaxation volume, Å³": -1.6, "those distances in the perfect crystal, Å": {"N": [2.16, 2.16, 2.16, 2.16, 2.19, 2.19]}, "guest's distance from the site, Å": 0.0, "largest move of a host atom, Å": 0.09, "strain energy of the fixed cell, eV": 0.0, "atoms around the guest (x y z from it, Å)": "N 0.00 2.12 -0.01; N 0.00 -2.12 -0.02; N -2.14 0.01 0.00; N 2.14 0.00 0.01; N -0.01 0.00 2.16; N 0.00 0.01 -2.17; Ti 2.15 -0.01 2.10; Ti -2.18 -0.01 2.08; Ti 0.00 -2.17 -2.09; Ti 0.00 2.19 -2.08; Ta -2.14 -0.01 -2.14; Ta 0.01 -2.16 2.12; Ta 0.01 2.16 2.12; Ta 2.14 -0.01 -2.14; Ti 2.14 -2.15 -0.01; Ti -2.15 -2.15 0.00; Ti 2.14 2.15 -0.01; Ti -2.14 2.16 -0.01"}}, "added, as an interstitial": {"solution energy, eV": {"r²SCAN": 7.41, "PBEsol": 8.29, "RPBE": 7.48, "optB86b-vdW": 7.79}, "agreement": "r²SCAN, PBEsol, RPBE and optB86b-vdW put it from 7.41 to 8.29 eV, a spread of 12% of r²SCAN's value.", "in r²SCAN": {"form": "The guest is on a site of Ti, 0.04 Å from its centre. Empty or shared site: Ti (3.0 Å from the guest). An atom of Ti (3.2 Å from the guest) lies off the sites, 1.95 Å from an atom of N. An atom of Ti (3.3 Å from the guest) lies off the sites, 1.94 Å from an atom of N.", "guest's nearest atoms' distances, Å": {"N": [2.13, 2.13, 2.17, 2.17, 2.18, 2.19]}, "guest's Bader charge, e": 1.73, "guest's Bader volume, Å³": 4.4, "guest's moment, μB": 0.0, "relaxation volume, Å³": 22.3, "atoms around the guest (x y z from it, Å)": "N 0.00 2.13 0.06; N 0.03 -2.13 0.03; N 0.20 0.06 -2.16; N 0.05 -0.02 2.17; N -2.16 -0.05 0.26; N 2.19 0.00 0.05; Ti 2.20 -0.08 -2.08; Ti 0.04 2.18 2.15; Ta -2.21 2.12 -0.08; Ta -0.04 -2.13 -2.21; Ta 2.15 -2.20 -0.01; Ta -2.06 0.10 2.29; Ta 2.17 0.03 2.22; Ta 2.19 2.21 0.05; Ta 0.21 2.37 -2.05; Ti -0.02 -2.23 2.21; Ta -2.08 -2.35 0.22; Ti -2.77 -0.54 -1.52; Ti -1.59 0.68 -2.81", "strain energy of the fixed cell, eV": 0.39}}}, "notes_on_the_results": {"doubts": ["With the quicker settings r²SCAN also found a structure 0.19 eV under the lowest interstitial, in which the defect has come apart or disordered the host. It isn't counted."]}, "run_times": ["r²SCAN relaxation of the perfect supercell, in our DFT code (128 atoms): 82 s on 16 vCPUs (AMD EPYC).", "r²SCAN single points at the full cutoff, on the fine mesh with a search for lower electronic states, and on the coarse mesh, in our DFT code (128 atoms): 733 s on 32 vCPUs (AMD EPYC).", "single points in PBEsol, RPBE, optB86b-vdW, in our DFT code (128 atoms): 118 s on 8 vCPUs (AMD EPYC).", "relaxations of a reference crystal or molecule in each functional, in our DFT code, 10 runs (1 to 8 atoms): 5 to 110 s each on 8 vCPUs (AMD EPYC).", "a search for single sites' forms with the learned potential PET-OMat-S 1.0, which only proposes structures, 2 runs (128 atoms): 79 to 80 s each on 4 vCPUs (AMD EPYC).", "r²SCAN relaxations of one site, in our DFT code, 2 runs (128 atoms): 148 to 149 s each on 8 vCPUs (AMD EPYC 9755).", "r²SCAN single points at the full cutoff, on the fine mesh with a search for lower electronic states, and on the coarse mesh, in our DFT code, 9 runs (128 to 129 atoms): 44 to 64 s each on one H100.", "single points in PBEsol, RPBE, optB86b-vdW, in our DFT code, 3 runs (128 to 129 atoms): 11 to 43 s each on one H100.", "a search for forms and paths with the learned potential PET-OMat-S 1.0, which only proposes structures, 2 runs (129 atoms): 1,353 to 2,235 s each on 8 vCPUs (AMD EPYC).", "a stretch of the search for the lowest path, which is many r²SCAN relaxations and elastic bands, in our DFT code (129 atoms): 1,114 s on one H100."]}